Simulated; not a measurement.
{"formula": "Ag5Si2Te7", "space_group": "Cc", "property": "orbital make-up of the electronic states", "method": {"name": "r²SCAN+rVV10, with Löwdin's projections of the states", "program": "our DFT code", "known_error": "In our tests on 61 crystals, our DFT code and VASP agreed within 0.05 eV on a centre and 1 point on a share nine times in ten, but another choice of orbitals often changes a share by 10 to 60% of itself, and typically moves a centre by 0.1 eV, or by 0.3 for an early metal's d and 0.7 for a metal's p."}, "notes": ["Our DFT code projects the states on free atoms' orbitals, made orthogonal by Löwdin's method, and our own script averages over energy, so counts and shares are approximate.", "A shell's centre is the mean energy of the middle 80% of its filled states, over all its element's atoms, and its marks are the means around their 10% and 90% points. Its count includes its share of the bonds, so a formally empty shell has one too.", "Energies are from the Fermi level, and states are counted down to −12 eV, or −17 for Si 3p, Te 5s and Te 5p. A shell may have gaps between its marks, so its centre is a mean and needn't be a level. Weight in a distant band can pull a mark far out, and the centre too.", "Densities of states are of both spins, and are converged to about 5%, except beside narrow peaks and in dips. Those at the Fermi level are averaged over about 0.1 eV, so beside a steep edge they take in its tail.", "The rest of the states lies in shells that aren't named, such as most elements' outer s, or in no orbital, as between the atoms. Most metals' empty p shells aren't projected on, so their neighbours' counts and shares take in part of that weight.", "These states are calculated without spin–orbit coupling, which would split Te 5p."], "structure": {"cell": {"a": 19.361, "b": 7.52, "c": 11.454, "beta": 91.97}, "sites": [["Ag", "4a", 0, 0.1304, 0], ["Ag", "4a", 0.0648, 0.3206, 0.3392], ["Ag", "4a", 0.2128, 0.3158, 0.058], ["Ag", "4a", 0.2803, 0.1649, 0.4354], ["Ag", "4a", 0.4309, 0.1844, 0.1527], ["Si", "4a", 0.144, 0.1686, 0.7273], ["Si", "4a", 0.3546, 0.3288, 0.7896], ["Te", "4a", 0.0521, 0.1942, 0.5672], ["Te", "4a", 0.1038, 0.335, 0.9027], ["Te", "4a", 0.1791, 0.1487, 0.2631], ["Te", "4a", 0.2479, 0.3373, 0.6417], ["Te", "4a", 0.3306, 0.1707, 0.9758], ["Te", "4a", 0.3879, 0.3588, 0.3449], ["Te", "4a", 0.4525, 0.1763, 0.6911]], "relaxed_in": "r²SCAN+rVV10", "starting_structure": "a guess, made by putting other elements into another crystal's structure, and relaxing or resizing it with learned potentials"}, "values": {"filled_shells": {"Ag 4d": {"electrons_per_atom": 9.9, "centre_eV": -3.91, "lower_mark_eV": -4.6, "upper_mark_eV": -2.3}, "Si 3p": {"electrons_per_atom": 2.5, "centre_eV": null, "lower_mark_eV": null, "upper_mark_eV": -1.8}, "Te 5s": {"electrons_per_atom": 1.8, "centre_eV": -11.19, "lower_mark_eV": -12.5, "upper_mark_eV": -6.1}, "Te 5p": {"electrons_per_atom": 4.5, "centre_eV": -2.64, "lower_mark_eV": -5.3, "upper_mark_eV": -0.4}}, "states_at_the_fermi_level_per_eV_per_atom": 0.46, "mean_states_per_eV_per_atom_in_ranges_from_the_fermi_level": {"−1.5 to 0 eV": 0.71, "−0.3 to 0 eV": 0.64, "0 to 0.3 eV": 0.24, "0 to 1.5 eV": 0.047}, "shares_at_the_fermi_level_percent": {"Te 5p": 77, "Ag 4d": 17, "Si 3p": 2, "Te 5s": 1, "the rest": 4}, "states_at_the_fermi_level_per_eV_per_atom_of_its_element": {"Ag 4d": 0.22, "Si 3p": 0.05, "Te 5s": 0.005, "Te 5p": 0.7}}, "ground_state": {"method": "r²SCAN+rVV10", "program": "our DFT code", "energy_above_hull_meV_per_atom": 23, "magnetic_order": "none"}, "notes_on_the_results": {"notes": ["Part of Si 3p lies far down, among the s bands, which pull its lower mark down to −11.3 eV, and can pull its centre too, which comes out at −4.95 eV, so neither is given as a value.", "Within 1.5 eV of the Fermi level the density of states, per eV and atom and averaged over about 0.1 eV, is highest (0.87) at −0.50 eV. Unaveraged, it is under 0.002, as in a gap or a very light band, from about +0.27 to +1.47 eV.", "The remaining notes are on the crystal's structure and ground state.", "The ground state's Fermi level lies about 0.3 eV below a gap of about 1.1 eV, with 2 holes between them for every 28 atoms.", "Spin–orbit coupling takes the ground state's density of states at the Fermi level from 0.46 to 0.34 per eV per atom."]}, "run_times": {"this_property": ["Our DFT code, r²SCAN+rVV10 single point with density of states (28 atoms, 75 k-points, 600-point k-mesh for the density of states): 16 min on 16 vCPUs (AMD EPYC)."]}}